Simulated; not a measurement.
{"formula": "Bi2CmO4At", "space_group": "P4/mmm", "property": "Bader charges", "method": {"name": "r²SCAN, with Bader's analysis of the density", "program": "our DFT code", "known_error": "In our tests on over 100 crystals, our DFT code's and VASP's mean charges of an element differed by 0.01 e in the median, and by about 0.3 e at most, in perchlorates, where our DFT code's match a calculation with all the electrons."}, "notes": ["A Bader charge is not an oxidation state: in a salt it's usually smaller, and in an alloy it also counts how the atoms share the space.", "Our own script averages the atoms' charges, and gives any maximum of the density on a bond between two like atoms of a non-metal or metalloid to those atoms.", "The values leave out spin–orbit coupling.", "The remaining notes are on the crystal's structure and ground state.", "Nearly all the compounds of At and Cm from which the hull is built are copies of like elements' compounds, so a missing competing phase is likelier than usual.", "Spin–orbit coupling, left out unless a result names it, is strong in At. In our r²SCAN tests it raised four astatides' formation energies by 0.2 eV per At atom, lowered KAtF₄'s by as much, and narrowed the astatides' gaps by up to 0.9 eV.", "The ground state's two gaps alone don't show whether spin–orbit coupling has inverted the bands.", "With spin–orbit coupling a gap in r²SCAN is usually too narrow, unless the bands are inverted, so it needn't be nearer the real one than the gap without.", "r²SCAN can choose the wrong magnetic order, or give one to a crystal that really has none."], "structure": {"cell": {"a": 3.979, "c": 9.904}, "sites": [["Bi", "2g", 0, 0, 0.2533], ["Cm", "1c", 0.5, 0.5, 0], ["O", "4i", 0, 0.5, 0.146], ["At", "1d", 0.5, 0.5, 0.5]], "relaxed_in": "r²SCAN", "starting_structure": "a guess, made by putting other elements into another crystal's structure, with its cell estimated from like compounds, by learned potentials and a fit to DFT's volumes"}, "values": {"mean_charges_e": {"Bi": 1.79, "Cm": 2.17, "O": -1.29, "At": -0.58}, "mean_basin_volumes_Å3": {"Bi": 21.0, "Cm": 16.6, "O": 13.7, "At": 43.4}}, "ground_state": {"method": "r²SCAN", "program": "our DFT code", "energy_above_hull_meV_per_atom": 0, "magnetic_order": "antiferromagnetic"}, "notes_on_the_results": {"notes": ["The remaining notes are on the crystal's structure and ground state.", "At its size, the gap in r²SCAN is typically 20 to 40% too narrow, by our tests, and can be under half the real one."]}, "run_times": {"this_property": ["Our DFT code, r²SCAN single point with Bader charges (16 atoms, 128 k-points, spin-polarised): 2.8 min on 4 vCPUs (Intel Xeon)."]}}